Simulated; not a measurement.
{"series": "Adsorption of the monoaminosilanes on amorphous SiO₂ with 4.1 Si–CH₃ per nm²", "what_changes": "the amino group", "about": "These values are gathered from the members' own records, and the series may have further members that aren't given here. A pair of members is compared in the methods that have both. The methods disagree on it if two put it in opposite orders, each by more than any stated margin, and it's otherwise too close to tell if one is within that margin. Signs are counted likewise. A percentage is null where the mean size is within the margin. Agreement between methods doesn't show that they're right.", "quantities": [{"quantity": "adsorption energy, in eV", "methods_and_checks": ["Plane-wave PAW DFT, with one adsorbate in a periodic slab's cell. A learned potential proposed the poses, r²SCAN+rVV10 relaxed the best, and the other functionals took its lowest structure, which they relaxed again on metals and left as it was elsewhere, so another form may be lower in them. Each value is for the lowest structure found in which the adsorbate stays whole, counted from the clean slab and the free adsorbate, and is negative for binding. A member that reacted in every start, or in effect in its lowest structure, is missing. Reactions weren't searched for and no barrier was calculated, so a member with no remark on a lower product may be only metastable too. Members can also differ in their cell, as each one's coverage shows, and unlike surfaces in their slab's thickness and in how fully they're ended."], "members": [{"member": "SiH3(NMe2)", "note": "0.7 per nm²; no bond to the surface, reaching below the outermost atoms; its class is unchecked against measurements", "r²SCAN+rVV10": -0.5, "rev-vdW-DF2": -0.51, "RPBE-D3": -0.53, "HSE06-D3": -0.63, "ωB97M-V": -0.58}, {"member": "SiH3(NiPr2)", "note": "0.7 per nm²; no bond to the surface; its class is unchecked against measurements", "r²SCAN+rVV10": -0.56, "rev-vdW-DF2": -0.54, "RPBE-D3": -0.6, "HSE06-D3": -0.7, "ωB97M-V": -0.66}, {"member": "SiH3(NSi2H6)", "note": "0.7 per nm²; no bond to the surface, reaching below the outermost atoms; its class is unchecked against measurements", "r²SCAN+rVV10": -0.55, "rev-vdW-DF2": -0.56, "RPBE-D3": -0.59, "HSE06-D3": -0.76, "ωB97M-V": -0.66}], "agreement": {"margin": 0.05, "all methods": {"on_each_member's_sign": {"agree": 3, "disagree": 0}, "on_each_pair's_order": {"agree": 0, "disagree": 0, "too_close_to_tell": 3}}, "rev-vdW-DF2 against r²SCAN+rVV10": {"on_each_member's_sign": {"agree": 3, "disagree": 0}, "on_each_pair's_order": {"agree": 0, "disagree": 0, "too_close_to_tell": 3}, "mean_difference": 0.0, "mean_absolute_difference_as_percent_of_the_mean_size": 2.5, "mean_absolute_difference_in_changes_between_members_as_percent_of_their_mean_size": null}, "RPBE-D3 against r²SCAN+rVV10": {"on_each_member's_sign": {"agree": 3, "disagree": 0}, "on_each_pair's_order": {"agree": 1, "disagree": 0, "too_close_to_tell": 2}, "mean_difference": -0.0367, "mean_absolute_difference_as_percent_of_the_mean_size": 6.8, "mean_absolute_difference_in_changes_between_members_as_percent_of_their_mean_size": null}, "HSE06-D3 against r²SCAN+rVV10": {"on_each_member's_sign": {"agree": 3, "disagree": 0}, "on_each_pair's_order": {"agree": 1, "disagree": 0, "too_close_to_tell": 2}, "mean_difference": -0.16, "mean_absolute_difference_as_percent_of_the_mean_size": 29.8, "mean_absolute_difference_in_changes_between_members_as_percent_of_their_mean_size": null}, "ωB97M-V against r²SCAN+rVV10": {"on_each_member's_sign": {"agree": 3, "disagree": 0}, "on_each_pair's_order": {"agree": 1, "disagree": 0, "too_close_to_tell": 2}, "mean_difference": -0.0967, "mean_absolute_difference_as_percent_of_the_mean_size": 18.0, "mean_absolute_difference_in_changes_between_members_as_percent_of_their_mean_size": null}}}]}